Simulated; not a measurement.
{"formula": "Bi2Mo2O7(TeO3)2", "space_group": "P-1", "property": "orbital make-up of the electronic states", "method": {"name": "r²SCAN, with Löwdin's projections of the states", "program": "our DFT code", "known_error": "In our tests on 61 crystals, our DFT code and VASP agreed within 0.05 eV on a centre and 1 point on a share nine times in ten, but another choice of orbitals often changes a share by 10 to 60% of itself, and typically moves a centre by 0.1 eV, or by 0.3 for an early metal's d and 0.7 for a metal's p."}, "notes": ["Our DFT code projects the states on free atoms' orbitals, made orthogonal by Löwdin's method, and our own script averages over energy, so counts and shares are approximate.", "A shell's centre is the mean energy of the middle 80% of its filled states, over all its element's atoms, and its marks are the means around their 10% and 90% points. Its count includes its share of the bonds, so a formally empty shell has one too.", "What a shell has below the lowest energy that is counted, as in the 2s bands of N, O and F, is left out, so its count can be short.", "Energies are from the valence-band top, and states are counted down to −12 eV, or −17 for Bi 6s and Te 5s. A shell may have gaps between its marks, so its centre is a mean and needn't be a level. Weight in a distant band can pull a mark far out, and the centre too.", "The shares of the highest filled and the lowest empty state are means over any states that are degenerate with them. Those within 0.3 eV can differ, since a flatter band nearby can outweigh that state.", "The rest of the states lies in shells that aren't named, such as most elements' outer s, or in no orbital, as between the atoms. Most metals' empty p shells aren't projected on, so their neighbours' counts and shares take in part of that weight.", "These states are calculated without spin–orbit coupling, which would split Bi 6p and Te 5p.", "The remaining notes are on the crystal's structure and ground state.", "With spin–orbit coupling a gap in r²SCAN is usually too narrow, so it needn't be nearer the real one than the gap without."], "caution": "The crystal's structure or ground state is in some doubt; see the notes after the results.", "values": {"filled_shells": {"Bi 6s": {"electrons_per_atom": 1.8, "centre_eV": -7.81, "lower_mark_eV": -10.1, "upper_mark_eV": -0.7}, "Bi 6p": {"electrons_per_atom": 1.2, "centre_eV": -3.85, "lower_mark_eV": -5.7, "upper_mark_eV": -1.6}, "Mo 4d": {"electrons_per_atom": 3.4, "centre_eV": -4.28, "lower_mark_eV": -5.6, "upper_mark_eV": -2.5}, "Te 5s": {"electrons_per_atom": 1.4, "centre_eV": -7.81, "lower_mark_eV": -10.2, "upper_mark_eV": -0.7}, "Te 5p": {"electrons_per_atom": 1.9, "centre_eV": -3.93, "lower_mark_eV": -5.8, "upper_mark_eV": -1.0}, "O 2p": {"electrons_per_atom": 4.9, "centre_eV": -2.56, "lower_mark_eV": -5.5, "upper_mark_eV": -0.7}}, "shares_within_0.3_eV_of_the_valence_band_top_percent": {"O 2p": 77, "Bi 6s": 8, "Te 5s": 5, "Te 5p": 5, "Bi 6p": 1, "Mo 4d": 1, "the rest": 3}, "shares_within_0.3_eV_of_the_conduction_band_bottom_percent": {"Mo 4d": 53, "O 2p": 28, "Bi 6p": 7, "Te 5p": 5, "the rest": 6}, "shares_of_the_highest_filled_state_percent": {"O 2p": 75, "Bi 6s": 8, "Te 5s": 7, "Te 5p": 5, "Bi 6p": 1, "Mo 4d": 1, "the rest": 2}, "shares_of_the_lowest_empty_state_percent": {"Mo 4d": 52, "O 2p": 26, "Bi 6p": 8, "Te 5p": 7, "the rest": 6}}, "structure": {"cell": {"a": 6.634, "b": 6.998, "c": 11.781, "alpha": 89.86, "beta": 97.8, "gamma": 94.67}, "sites": [["Bi", "2i", 0.1196, 0.4084, 0.3555], ["Bi", "2i", 0.2754, 0.865, 0.8815], ["Mo", "2i", 0.245, 0.887, 0.1836], ["Mo", "2i", 0.3883, 0.3594, 0.7057], ["Te", "2i", 0.2482, 0.3941, 0.0485], ["Te", "2i", 0.3481, 0.8076, 0.5651], ["O", "2i", 0.0167, 0.0946, 0.8492], ["O", "2i", 0.0736, 0.3248, 0.1587], ["O", "2i", 0.1284, 0.6529, 0.4884], ["O", "2i", 0.1497, 0.4416, 0.7222], ["O", "2i", 0.1981, 0.8382, 0.6865], ["O", "2i", 0.2163, 0.6653, 0.0471], ["O", "2i", 0.293, 0.6564, 0.2744], ["O", "2i", 0.3168, 0.0415, 0.3003], ["O", "2i", 0.3332, 0.2305, 0.5789], ["O", "2i", 0.3373, 0.04, 0.0675], ["O", "2i", 0.4215, 0.1741, 0.8123], ["O", "2i", 0.4922, 0.5845, 0.8607], ["O", "2i", 0.5055, 0.4029, 0.3752]], "relaxed_in": "r²SCAN", "starting_structure": "a guess, made by putting other elements into another crystal's structure, and relaxing or resizing it with learned potentials"}, "ground_state": {"method": "r²SCAN", "program": "our DFT code", "energy_above_hull_meV_per_atom": 1, "magnetic_order": "none"}, "notes_on_the_results": {"notes": ["The remaining notes are on the crystal's structure and ground state.", "The ground state's band edges weren't searched for again with spin–orbit coupling, so its gap with that may be too wide.", "Without spin–orbit coupling, a wide gap in r²SCAN of an oxide of Bi is typically within about 10% of the measured edge of absorption."]}, "run_times": {"this_property": ["Our DFT code, r²SCAN single point with density of states (38 atoms, 48 k-points, 360-point k-mesh for the density of states): 3.0 min on 16 vCPUs (AMD EPYC)."]}}